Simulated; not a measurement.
{"title": "Diffusion of Na through W₂C, as an interstitial", "series": ["Guests in W₂C, between the sites", "Na in conducting carbides, between the sites"], "method": "Plane-wave PAW DFT in our DFT code, in a neutral periodic cell of the ideal crystal, of fixed size, at 0 K, with no zero-point energy or spin–orbit coupling. The learned potential PET-OMat-S 1.0 proposed starting structures, and gives none of the values. r²SCAN relaxed them with quicker settings: a 2×2×2 k-mesh, a smearing of 0.2 eV, coarser grids, larger cores for a host's late metals, and plane waves that fade out around 390 eV. r²SCAN's energies are single points at those structures, on a 6×6×6 mesh (interpolated from a coarser one) with that cutoff at 390 eV and a search for lower electronic and magnetic states, and are extrapolated from a smearing of 0.1 eV to none. PBEsol, RPBE and optB86b-vdW gave single points on the coarse mesh, with spin only where r²SCAN has moments and with those structures stretched to each one's own lattice, and take r²SCAN's correction for the mesh.", "search": "The potential found 25 forms and tried 88 paths between them. r²SCAN then made 27 relaxations, screened the saddles that could matter by single points, and made 23 climbing-image elastic bands, from bent starts. No saddle's vibrations were calculated. The search lets the guest push out a host atom that stays near, but adds no other defect to the ideal crystal. This is diffusion through the perfect lattice, while in a real film grain boundaries are often much faster.", "definitions": "The migration barrier is the highest saddle of the lowest path found on which the guest can travel without end, over the defect's lowest form. The highest saddle over the guest's own element is the solution energy plus the barrier. The guest comes from body-centred cubic Na. The host's formation energy takes its carbon from diamond. A relaxation volume is by how much the defect would swell the crystal at a fixed shape (which the bulk modulus also assumes), and directions are on the conventional cell's three axes.", "known_errors": "Interstitials' barriers in compounds haven't been checked against measurements. In tests, a final mesh 1.6 times as dense moved 9 barriers by 0.01 eV on average (0.4% of their size, and 0.03 eV at most), and 21 vacancies' formation energies by 0.03 eV on average (1.4% of their size, and 0.13 eV at most). Cells of twice the size moved 14 barriers by 0.09 eV on average (3.0% of their size, and 0.39 eV at most), and 12 vacancies' formation energies by 0.07 eV on average (2.3% of their size, and 0.29 eV at most). VASP in our DFT code's place moved 7 barriers by 0.01 eV on average (0.3% of their size, and 0.02 eV at most), and 4 vacancies' formation energies by 0.01 eV on average (0.3% of their size, and 0.02 eV at most). The search can miss a lower path or form. Of 53 routes that a test searched again, twice as hard and with other potentials, 4 ended with a saddle or a resting form over 0.1 eV lower, and 2 with one that much higher, by up to 23% of the barrier. ", "host": {"name": "W₂C", "structure": "ε-Fe₂N type, a hexagonal metal with half its octahedral holes filled", "space_group": "P-31m (162)", "r²SCAN lattice constants, Å": [5.226, 5.226, 4.745], "r²SCAN bulk modulus, GPa": 352, "supercell": "108 sites, at least 11.48 Å from their images", "formation energy, eV per atom": {"r²SCAN": -0.03, "PBEsol": -0.08, "RPBE": -0.05, "optB86b-vdW": -0.07}, "r²SCAN mean Bader charges, e": {"W": 0.89, "C": -1.78}, "r²SCAN chemical potentials, in eV from the pure elements'": {"W-rich": {"W": 0.0, "C": -0.08}, "C-rich": {"W": -0.04, "C": 0.0}}}, "values": {"migration barrier, eV": {"r²SCAN": 1.47, "PBEsol": 1.45, "RPBE": 1.37, "optB86b-vdW": 1.48}, "solution energy, eV": {"r²SCAN": 6.27, "PBEsol": 6.49, "RPBE": 6.58, "optB86b-vdW": 6.16}, "highest saddle over the guest's own element, eV": {"r²SCAN": 7.74, "PBEsol": 7.93, "RPBE": 7.95, "optB86b-vdW": 7.64}, "directions": "That barrier is for travel within the (0 0 1) plane or any equivalent.", "migration barrier in all three dimensions, eV": {"r²SCAN": 2.78, "PBEsol": 2.99, "RPBE": 2.71, "optB86b-vdW": 2.91}, "agreement": "r²SCAN, PBEsol, RPBE and optB86b-vdW put the migration barrier from 1.37 to 1.48 eV, a spread of 7% of r²SCAN's value."}, "rates": {"about": "Each is log₁₀ of a rate in s⁻¹, as ν exp(−E/kT) with that functional's energy. ν is 1.1 THz, the frequency in a sine-shaped well of the limiting hop's r²SCAN height, length and mass. That leaves out the entropy and the number of equivalent hops, which can add two or more decades, and an error of 0.1 eV is 0.75 decades at 400 °C.", "one interstitial's passages over the highest saddle": {"100 °C": {"r²SCAN": -7.8, "PBEsol": -7.5, "RPBE": -6.5, "optB86b-vdW": -8.0}, "400 °C": {"r²SCAN": 1.1, "PBEsol": 1.2, "RPBE": 1.8, "optB86b-vdW": 1.0}, "800 °C": {"r²SCAN": 5.2, "PBEsol": 5.3, "RPBE": 5.6, "optB86b-vdW": 5.1}}}, "the lowest form, in r²SCAN": {"form": "The guest lies off the sites, 1.9 Å from the nearest.", "guest's nearest atoms' distances, Å": {"C": [2.31, 2.31, 2.67, 2.74, 2.91], "W": [2.43, 2.46, 2.5, 2.57, 2.61, 2.64]}, "guest's Bader charge, e": 0.7, "guest's Bader volume, Å³": 5.8, "guest's moment, μB": 0.0, "relaxation volume, Å³": 12.8, "atoms around the guest (x y z from it, Å)": "C 0.08 0.25 2.29; C 0.08 0.25 -2.29; W -0.99 -1.59 -1.54; W 1.17 -1.56 1.51; W -2.00 0.29 1.48; W 2.11 0.29 -1.44; W -0.90 2.00 -1.42; W 1.07 1.97 1.40; C 0.08 -2.67 0.00; C -2.45 -1.21 0.01; C 2.64 -1.22 -0.01; C -2.48 1.74 -0.01; C 2.66 1.74 0.00; C 0.08 3.23 0.00; W -1.63 -2.72 1.18; W 1.80 -2.73 -1.18"}, "the highest saddle, in r²SCAN": {"on a hop in which": "the guest moves 2.63 Å, an atom of W moves 1.47 Å and an atom of W moves 1.41 Å", "guest's nearest atoms' distances, Å": {"W": [2.29, 2.33, 2.5, 2.55, 2.87, 2.93, 2.96, 2.97], "C": [2.42, 2.62, 2.67, 2.67]}, "guest's Bader charge, e": 0.68, "guest's Bader volume, Å³": 5.8, "guest's moment, μB": 0.0, "relaxation volume, Å³": 15.3, "atoms around the guest (x y z from it, Å)": "W 1.45 -0.62 -1.66; W -1.35 -0.62 1.79; C 0.00 0.96 -2.22; W -1.94 1.10 -1.12; W 1.84 1.02 1.44; C 2.57 -0.51 0.13; C -2.62 -0.51 0.11; C -0.06 0.96 2.50; W 0.82 2.52 -1.09; W -1.79 -2.07 -1.05; W 1.69 -2.03 1.33; W -0.90 2.49 1.34; C 0.00 -2.02 -2.27; C -0.07 -2.05 2.58"}, "path": {"about": "Energies here are r²SCAN's with the quicker settings, over form A, which is the lowest with the final ones. These hops can be repeated without end, and each round advances the guest by 2.61 Å along [1 0 0] on average.", "forms": {"A": {"energy, eV": 0.0, "form": "The guest lies off the sites, 1.9 Å from the nearest."}, "B": {"energy, eV": 1.26, "form": "The guest lies off the sites, 0.91 Å from the nearest. Empty or shared site: W (0.9 Å from the guest). An atom of W (2.4 Å from the guest) lies off the sites, 2.19 Å from an atom of C."}}, "hops": [{"from": "B", "to": "B", "in which": "the guest moves 2.63 Å, an atom of W moves 1.47 Å and an atom of W moves 1.41 Å", "top, eV": 1.51}]}, "run_times": ["r²SCAN relaxation of the perfect supercell, in our DFT code (108 atoms): 67 s on 16 vCPUs (AMD EPYC).", "r²SCAN single points at the full cutoff, on the fine mesh with a search for lower electronic states, and on the coarse mesh, in our DFT code (108 atoms): 390 s on 32 vCPUs (AMD EPYC).", "single points in PBEsol, RPBE, optB86b-vdW, in our DFT code (108 atoms): 149 s on 8 vCPUs (AMD EPYC).", "relaxations of a reference crystal or molecule in each functional, in our DFT code, 8 runs (1 to 9 atoms): 4 to 70 s each on 8 vCPUs (AMD EPYC).", "a search for forms and paths with the learned potential PET-OMat-S 1.0, which only proposes structures (109 atoms): 1,303 s on 8 vCPUs (AMD EPYC).", "a stretch of the search for the lowest path, which is many r²SCAN relaxations and elastic bands, in our DFT code (109 atoms): 661 s on one H100.", "r²SCAN single points at the full cutoff, on the fine mesh with a search for lower electronic states, and on the coarse mesh, in our DFT code, 3 runs (109 atoms): 32 to 43 s each on one H100.", "single points in PBEsol, RPBE, optB86b-vdW, in our DFT code (109 atoms): 24 s on one H100."]}